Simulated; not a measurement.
{"formula": "SrCuAl2", "space_group": "Cmcm", "property": "Bader charges", "method": {"name": "r²SCAN, with Bader's analysis of the density", "program": "our DFT code", "known_error": "In our tests on over 100 crystals, our DFT code's and VASP's mean charges of an element differed by 0.01 e in the median, and by about 0.3 e at most, in perchlorates, where our DFT code's match a calculation with all the electrons."}, "notes": ["A Bader charge is not an oxidation state: in a salt it's usually smaller, and in an alloy it also counts how the atoms share the space.", "Our own script averages the atoms' charges, and gives any maximum of the density on a bond between two like atoms of a non-metal or metalloid to those atoms.", "Electrons between the atoms, as in an electride, count as an atom's unless the density has a maximum there."], "caution": "The crystal's structure or ground state is in some doubt; see the notes after the results.", "structure": {"cell": {"a": 4.118, "b": 11.641, "c": 7.239}, "sites": [["Sr", "4c", 0, 0.0447, 0.25], ["Cu", "4c", 0, 0.7694, 0.25], ["Al", "8f", 0, 0.3187, 0.0641]], "relaxed_in": "r²SCAN", "starting_structure": "a guess, made by putting other elements into a known structure and scaling its cell"}, "values": {"mean_charges_e": {"Sr": 1.31, "Cu": -2.3, "Al": 0.49}, "mean_basin_volumes_Å3": {"Sr": 20.8, "Cu": 27.0, "Al": 19.5}}, "ground_state": {"method": "r²SCAN", "program": "our DFT code", "energy_above_hull_meV_per_atom": 0, "magnetic_order": "none"}, "notes_on_the_results": {"notes": ["The remaining notes are on the crystal's structure and ground state.", "The crystal's relaxation moved far from the starting structure."]}, "run_times": {"this_property": ["Our DFT code, r²SCAN single point with Bader charges (8 atoms, 540 k-points): 34 s on 4 vCPUs (AMD EPYC)."]}}